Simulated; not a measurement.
{"formula": "Ra2CdReO6", "space_group": "Fm-3m", "property": "a calculation that gave no result", "of": {"calculation": "magnetocrystalline anisotropy", "settings": {"functional": "r2SCAN", "self-consistent": true}}, "method": {"name": "magnetocrystalline anisotropy, for the crystal as relaxed in r²SCAN", "program": "dft"}, "notes": ["The remaining notes are on the crystal's structure and ground state.", "Nearly all the compounds of Ra from which the hull is built are copies of like elements' compounds, so a missing competing phase is likelier than usual.", "The magnetic orders were compared without spin–orbit coupling, which is strong on Re, and can change which is lowest.", "r²SCAN can choose the wrong magnetic order, or give one to a crystal that really has none."], "caution": "The crystal's structure or ground state is in some doubt; see the notes after the results.", "structure": {"cell": {"a": 8.435}, "sites": [["Ra", "8c", 0.25, 0.25, 0.25], ["Cd", "4a", 0, 0, 0], ["Re", "4b", 0.5, 0.5, 0.5], ["O", "24e", 0.2718, 0, 0]], "relaxed_in": "r²SCAN", "starting_structure": "a guess, made by putting other elements into another crystal's structure, with its cell estimated from like compounds, by learned potentials and a fit to DFT's volumes"}, "ground_state": {"method": "r²SCAN", "program": "dft", "energy_above_hull_meV_per_atom": 0, "magnetic_order": "ferromagnetic"}, "notes_on_the_results": {"notes": ["No orbital moments are given, since with spin–orbit coupling it is left with under 0.1 eV of gap. The finest k-mesh has 343 points, with a smearing of 0.1 eV. By its cubic symmetry the crystal has no anisotropy of second order.", "The remaining notes are on the crystal's structure and ground state.", "A distortion to a lower symmetry strains the crystal by up to 0.4% and shifts atoms by up to 0.02 Å, which is averaged out in the structure that is given.", "Without a U, the gap in r²SCAN of a compound with moments on an open d shell can be several times too narrow."]}, "run_times": {"this_calculation": ["r²SCAN single point with force-theorem magnetic anisotropy, stopped by an error (10 atoms, 7×7×7 k-mesh, spin-polarised): 51 s on 16 vCPUs (Intel Xeon).", "r²SCAN single point (10 atoms, 7×7×7 k-mesh, spin-polarised): 2.0 min on 4 vCPUs (Intel Xeon).", "pymatgen, Ewald sums of magnetic dipoles: 1 s on 4 vCPUs (Intel Xeon).", "r²SCAN+SOC single point (10 atoms, 7×7×7 k-mesh): 91 s on 16 vCPUs (Intel Xeon).", "Together these used 46 vCPU-minutes."]}}